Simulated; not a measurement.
{"step": "AlCpI* → Al(Cp)* + I*", "abbreviations": {"Cp": "cyclopentadienyl, C5H5"}, "face": "RhAl(110)", "method": "r²SCAN+rVV10 single points in two plane-wave PAW programs, our DFT code and VASP 6.6.1 (at 600 eV, mostly on its GW or hard potentials, with real-space projectors and from a rough start in RPBE), on a saddle and the minima on its two sides, as rev-vdW-DF2 made them from a learned potential's path. They share the slab of 64 atoms, the k-mesh and the smearing. Both values are without spin, so that they can be compared. rev-vdW-DF2 found no moment at the saddle, though r²SCAN may have a lower, magnetic state. The minima needn't be the lowest states of the reactants and products, and a star marks what is adsorbed. This tests the programs, and says nothing of the functional's own error.", "bonded": {"before": "Al to 1 Al and 2 Rh; C to 1 Rh (×4); I to 1 Al and 2 Rh", "top": "Al to 1 Al and 2 Rh; C to 1 Rh (×4); I to 1 Rh", "after": "Al to 1 Al and 2 Rh; C to 1 Rh (×4); I to 1 Al and 2 Rh"}, "top_above_the_minimum_before_it_eV": {"our DFT code": 0.179, "VASP": 0.176, "difference": "0.003 eV, 1.7% of their mean size"}, "top_above_the_minimum_after_it_eV": {"our DFT code": 0.411, "VASP": 0.408, "difference": "0.003 eV, 0.7% of their mean size"}, "run_times": ["r²SCAN+rVV10 single point on a slab in our DFT code, with a search for lower electronic states, 3 runs (76 atoms): 105 to 272 s each on 16 vCPUs (AMD EPYC, AMD EPYC 9755)."]}